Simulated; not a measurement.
{"material": "Fm-3m VN(100) on Pnma SrIn₂O₄(100)", "family": "metals on semiconductors and insulators", "design": {"substrate": "SrIn2O4", "film": "VN", "fit": 1}, "method": "One abrupt interface between two stoichiometric slabs in vacuum, at 0 K, with the film strained to the substrate. Indices are on the axes of each space group's standard setting. Each crystal was relaxed beforehand in r²SCAN+rVV10 in VASP. The learned potential PET-MAD ranked its faces and endings, and with D3 chose the arrangement, and but for magnetic metals and some other magnets set the film's thinning and inner displacements and each slab's far face, which DFT holds as they are. r²SCAN+rVV10 in our DFT code (PAW, 480 eV, dipole correction) relaxed up to 6 Å on each side of the interface, and the same atoms of each slab alone, for up to three pairs of endings. The values are those of the pair with the highest work of separation less the cost of its two cuts, which is the potential's less what the bare slabs gain in DFT. Band edges are those of the unstrained bulk crystals in HSE06, plus any spin–orbit shift from r²SCAN in VASP, lined up by the atoms' potentials in each slab's middle, and followed to the interface along any field there.", "check_against_measurements": {"summary": "The barriers were compared with published measurements on 249 pairs, whatever face was measured and with a pair's two barriers related by its measured gap, and were 0.45 eV off for electrons and 0.53 for holes (root mean square), with the largest misses on wide gaps. Their differences between two substrates under one metal beat predicting none, though for electrons only narrowly without the gaps of over 5 eV, but those between two metals on one substrate didn't: they were 0.44 eV off against 0.38, though 70% of those measured at 0.2 eV or more had the right sign. The works were compared with those of 62 pairs, mostly from liquid drops on ceramics or glass and then raised by 28% (the median by which the solid metals' calculated surface energies exceed their liquids' measured surface tensions), and were 0.76 J/m² too high on average, most of all on nitrides, SiC and diamond, and their differences were worse than predicting none (1.04 against 0.54 J/m²). The dipole is unchecked. Where two metals' barriers were calculated to differ by 0.65 eV or more, the measured difference was typically a third of that, so a ranking of metals is the calculation's, and may not hold in real contacts. The 25 electron barriers that were calculated at 0.6 eV or less, with 1.5 eV or more for holes, were 0.5 eV too low on average. About a fifth of the library was added after this comparison: most of its magnets, ordered alloys and semimetals, every crystal of over 24 atoms, and those with Pr, Nd or a noble gas. Eleven electron barriers with those metals, seven of them Cr's, were then 0.77 eV off, or 0.43 without Cr on BN, which was 2.2 eV too low. Three more were stopped unfinished.", "properties": {"electron barrier": {"bar": "missed, with an error in a change of substrate of 0.63 eV, against a bar of 0.40 and 1.31 for predicting no change", "least_change_taken_as_resolved": "0.65 eV"}, "hole barrier": {"bar": "missed, with an error in a change of substrate of 0.80 eV, against a bar of 0.40 and 1.71 for predicting no change", "least_change_taken_as_resolved": "0.8 eV"}}, "failed": {"a barrier's change between two metals on one substrate": "an error of 0.44 eV, against a bar of 0.40 and 0.38 for predicting no change", "work of separation": "an error in a change of 1.04 J/m², against a bar of 0.45 and 0.54 for predicting no change"}}, "known_limit": "Against measurements of liquid metals on crystals with a gap, this method's works of separation did worse than predicting no change. They are those of ideal, clean faces, and can be many times the measured ones, above all on diamond, SiC and nitrides.", "warnings": ["VN is taken to have no magnetic order, and so has no spin here, whether or not r²SCAN would give it a moment.", "Only those faces of SrIn₂O₄ that have small cells were tried, so it may have one of lower energy.", "Nothing tests how far the two crystals would react in time, or whether this interface could be grown. Other faces, endings or oxygen contents can give very different values."], "caution": "Some of these results are doubtful; see the notes after them.", "substrate": {"formula": "SrIn2O4", "space_group": "Pnma", "lattice_lengths_A": [9.829, 3.275, 11.516], "face": "(100)", "cells_in_the_ending": 1, "outer_planes_before_relaxing": "O, In₂O at 0.4 Å, O at 1.0 Å, O at 1.4 Å", "on_the_relaxed_bare_face": "each element's outermost atom lies at a depth of 0.0 Å for O, 0.4 Å for In and 3.5 Å for Sr", "hse06_gap_eV": 3.49, "r2scan_rvv10_gap_without_spin_orbit_coupling_eV": 2.58, "spin_orbit_coupling_included": true, "bare_ionisation_energy_eV": 7.34, "bare_electron_affinity_eV": 3.85}, "film": {"formula": "VN", "space_group": "Fm-3m", "lattice_lengths_A": [4.099, 4.099, 4.099], "face": "(100)", "cells_in_the_ending": 1, "outer_planes_before_relaxing": "VN, VN at 2.0 Å", "on_the_relaxed_bare_face": "each element's outermost atom lies at a depth of 0.0 Å for N and 0.3 Å for V", "note": "The lattice lengths are the unstrained crystal's, and the bare levels the strained film's.", "bare_work_function_eV": 3.71}, "fit": "9 cells of VN(100) on 2 of SrIn₂O₄(100), with [01-3] along [010], in 75.4 Å² and 220 atoms; the film is strained by +3.0% and −3.1% in the plane and +0.3% along its normal", "values": {"electron_barrier_eV": 0.24, "hole_barrier_eV": 3.25, "work_of_separation_J_per_m2": 1.61, "shortest_distance_across_A": 1.78, "interface_dipole_eV": -0.39}, "standard_errors": {"electron_barrier_eV": 0.2, "hole_barrier_eV": 0.2, "interface_dipole_eV": 0.2}, "definitions": {"electron_barrier_eV": "The substrate's conduction edge less the Fermi level.", "hole_barrier_eV": "The Fermi level less the substrate's valence edge.", "work_of_separation_J_per_m2": "The energy to part the interface into two relaxed slabs, with the film still strained.", "shortest_distance_across_A": "The shortest distance between an atom of the substrate and one of the film.", "interface_dipole_eV": "How far joining raises the film's levels against the substrate's, from where a common vacuum level puts them.", "standard_errors": "Rough allowances for tied endings, a field in a slab, charge in r²SCAN's bands or a semimetal's gap on the k-mesh. They aren't statistical, and leave out the method's own error."}, "search": ["the learned potential PET-MAD, with D3's dispersion, relaxed 30 placings of 3 pairs of endings, and has a work of separation of 1.67 J/m² for this one", "SrIn₂O₄ ends, before relaxing and in one cell of its face, in O, In₂O at 0.4 Å, O at 1.0 Å, O at 1.4 Å", "VN ends, before relaxing and in one cell of its face, in VN, VN at 2.0 Å"], "other_endings": ["in the same DFT with SrIn₂O₄ ending in O, Sr₂ at 0.4 Å, O at 0.8 Å, O at 1.7 Å, which ranks 0.44 J/m² behind: electron barrier −0.03 eV, hole barrier 3.52 eV, dipole +2.13 eV and work of separation 1.17 J/m², with a bare ionisation energy of 5.09 eV for SrIn₂O₄ and V–O nearest across (its joined cell's furthest atom, of V, moved 0.46 Å; less sure, for a field in a slab, a negative barrier and states deep in a bare slab's gap)", "in the same DFT with SrIn₂O₄ ending in Sr, O at 0.4 Å, O at 1.2 Å, In₂O at 1.6 Å (the cut goes through a plane of Sr₂, and leaves it partly filled, with Sr), which ranks 0.78 J/m² behind: electron barrier 0.52 eV, hole barrier 2.97 eV, dipole +1.21 eV and work of separation 0.70 J/m², with a bare ionisation energy of 5.46 eV for SrIn₂O₄ and V–O nearest across (its joined cell's furthest atom, of V, moved 0.59 Å)"], "bonding": "shortest distance across 1.78 Å (V–O, the film's atom first); contacts within 1.17 times their covalent radii and 0.7 Å of both atoms' shortest: V–O 5.3 per nm² at 1.78–2.19 Å, N–In 2.7 per nm² at 2.26–2.42 Å, V–In 4.0 per nm² at 2.88–2.98 Å", "structure": {"cell_A": [[-6.55, 0.0, 0.0], [-3.275, -11.516, 0.0], [0.0, 0.0, 44.8]], "symbols": "O Sr Sr O O In O In O O In O In O O Sr Sr O O In O In O O In O In O O Sr Sr O O In O In O O In O In O O Sr Sr O O In O In O O In O In O O Sr Sr O O In O In O O In O In O O Sr Sr O O In O In O O In O In O O Sr Sr O O In O In O O In O In O O Sr Sr O O In O In O O In O In O V N V N V N V N V N V N V N V N V N V N V N V N V N V N V N V N V N V N V N V N V N V N V N V N V N V N V N V N V N V N V N V N V N V N V N V N V N V N V N V N V N V N V N V N V N V N V N V N V N V N V N V N V N V N", "substrate_atoms": 112, "positions_from_the_learned_potential_A": [[-4.09, -3.68, 7.0], [-5.73, -2.12, 7.21], [-4.09, -7.63, 7.5], [-5.73, -9.46, 7.73], [-5.73, -6.11, 8.46], [-4.09, -4.55, 8.86], [-4.09, -0.88, 8.79], [-4.09, -10.27, 8.98], [-5.73, -3.3, 9.59], [-4.09, -8.28, 9.96], [-5.73, -1.3, 10.35], [-5.73, -10.69, 10.47], [-5.73, -6.99, 10.51], [-4.09, -5.53, 10.85], [-4.09, -1.89, 11.72], [-5.73, -4.0, 12.08], [-4.09, -9.76, 12.19], [-5.73, -7.68, 12.56], [-5.73, -11.28, 13.4], [-4.09, -1.22, 13.79], [-4.09, -4.9, 13.8], [-4.09, -7.04, 13.91], [-5.73, -2.5, 14.37], [-4.09, -9.01, 14.81], [-5.73, -4.48, 15.28], [-5.73, -6.62, 15.39], [-5.73, -10.29, 15.39], [-4.09, -0.24, 15.79], [-4.09, -3.83, 16.63], [-5.73, -1.76, 16.99], [-4.09, -7.52, 17.11], [-5.73, -9.59, 17.47], [-5.73, -6.0, 18.31], [-4.09, -4.53, 18.71], [-4.09, -0.86, 18.71], [-4.09, -10.24, 18.82], [-5.73, -3.25, 19.29], [-4.09, -8.26, 19.73], [-5.73, -1.28, 20.19], [-5.73, -10.66, 20.3], [-5.73, -6.98, 20.31], [-4.09, -5.52, 20.7], [-4.14, -1.91, 21.52], [-5.71, -4.02, 21.88], [-4.12, -9.75, 21.97], [-5.66, -7.58, 22.45], [-5.78, -11.33, 23.16], [-4.15, -1.23, 23.62], [-4.0, -4.95, 23.67], [-4.02, -7.1, 23.87], [-5.75, -2.54, 24.15], [-4.16, -9.2, 24.5], [-5.59, -4.4, 25.09], [-5.44, -6.49, 25.38], [-5.76, -10.42, 25.11], [-4.34, -0.01, 25.54], [-7.37, -3.68, 7.0], [-2.46, -2.12, 7.21], [-7.37, -7.63, 7.5], [-9.01, -9.46, 7.73], [-2.46, -6.11, 8.46], [-7.37, -4.55, 8.86], [-0.82, -0.88, 8.79], [-7.37, -10.27, 8.98], [-2.46, -3.3, 9.59], [-7.37, -8.28, 9.96], [-2.46, -1.3, 10.35], [-9.01, -10.69, 10.47], [-2.46, -6.99, 10.51], [-7.37, -5.53, 10.85], [-0.82, -1.89, 11.72], [-2.46, -4.0, 12.08], [-7.37, -9.76, 12.19], [-2.46, -7.68, 12.56], [-9.01, -11.28, 13.4], [-0.82, -1.22, 13.79], [-7.37, -4.9, 13.8], [-7.37, -7.04, 13.91], [-2.46, -2.5, 14.37], [-7.37, -9.01, 14.81], [-2.46, -4.48, 15.28], [-2.46, -6.62, 15.39], [-9.01, -10.29, 15.39], [-0.82, -0.24, 15.79], [-7.37, -3.83, 16.63], [-2.46, -1.76, 16.99], [-7.37, -7.52, 17.11], [-9.01, -9.59, 17.47], [-2.46, -6.0, 18.31], [-7.37, -4.53, 18.71], [-0.82, -0.86, 18.71], [-7.37, -10.24, 18.82], [-2.46, -3.25, 19.29], [-7.37, -8.26, 19.73], [-2.46, -1.28, 20.19], [-9.01, -10.66, 20.3], [-2.46, -6.98, 20.31], [-7.35, -5.53, 20.72], [-0.8, -1.96, 21.51], [-2.45, -4.04, 21.81], [-7.36, -9.74, 21.95], [-2.41, -7.63, 22.49], [-9.09, -11.29, 23.25], [-0.86, -1.28, 23.56], [-7.32, -4.94, 23.79], [-7.24, -7.04, 23.88], [-2.53, -2.58, 23.77], [-7.18, -9.05, 24.4], [-2.43, -4.21, 25.05], [-2.37, -7.16, 25.43], [-8.91, -9.98, 25.02], [-1.57, -0.8, 25.58], [-3.25, -5.73, 37.55], [-3.76, -3.8, 37.8], [-7.57, -5.01, 35.75], [-3.05, -5.66, 35.64], [-3.14, -5.68, 33.61], [-7.69, -5.04, 33.61], [-7.38, -4.87, 31.7], [-2.91, -5.57, 31.58], [-2.83, -5.57, 29.46], [-7.48, -4.9, 29.59], [-7.67, -4.89, 27.64], [-3.05, -5.61, 27.54], [-4.71, -8.29, 37.55], [-5.21, -6.36, 37.8], [-2.48, -7.56, 35.75], [-4.51, -8.21, 35.64], [-4.6, -8.24, 33.61], [-2.6, -7.6, 33.61], [-2.29, -7.47, 31.67], [-4.38, -8.11, 31.56], [-4.49, -8.09, 29.45], [-2.39, -7.49, 29.5], [-2.3, -7.32, 27.23], [-4.43, -8.15, 27.44], [-7.26, -7.01, 37.55], [-7.76, -5.08, 37.8], [-5.03, -6.29, 35.75], [-7.06, -6.94, 35.64], [-7.15, -6.96, 33.61], [-5.14, -6.32, 33.61], [-4.87, -6.15, 31.68], [-6.92, -6.83, 31.55], [-6.88, -6.81, 29.42], [-4.91, -6.2, 29.52], [-5.18, -6.42, 27.46], [-7.04, -6.81, 27.4], [-6.17, -10.85, 37.55], [-6.67, -8.92, 37.8], [-3.93, -10.12, 35.75], [-5.96, -10.77, 35.64], [-6.05, -10.8, 33.61], [-4.05, -10.16, 33.61], [-3.77, -9.99, 31.69], [-5.81, -10.66, 31.55], [-5.97, -10.77, 29.44], [-3.87, -10.04, 29.6], [-3.77, -9.94, 27.71], [-5.77, -10.63, 27.47], [-8.71, -9.57, 37.55], [-2.66, -7.64, 37.8], [-6.48, -8.84, 35.75], [-8.51, -9.49, 35.64], [-8.6, -9.52, 33.61], [-6.6, -8.88, 33.61], [-6.37, -8.73, 31.68], [-8.38, -9.4, 31.54], [-8.43, -9.37, 29.4], [-6.42, -8.77, 29.57], [-6.47, -8.7, 27.66], [-8.39, -9.37, 27.34], [-4.35, -1.89, 37.55], [-8.12, -11.48, 37.8], [-2.11, -1.17, 35.75], [-4.14, -1.82, 35.64], [-4.23, -1.85, 33.61], [-2.23, -1.21, 33.61], [-1.94, -1.02, 31.67], [-4.0, -1.71, 31.56], [-4.03, -1.72, 29.45], [-1.99, -1.07, 29.51], [-1.64, -1.04, 27.36], [-3.92, -1.8, 27.43], [-0.34, -0.62, 37.55], [-4.12, -10.2, 37.8], [-7.94, -11.4, 35.75], [-6.69, -0.54, 35.64], [-0.23, -0.57, 33.61], [-8.05, -11.44, 33.61], [-7.75, -11.27, 31.68], [-6.54, -0.45, 31.57], [-6.47, -0.43, 29.47], [-7.85, -11.32, 29.57], [-4.51, -0.01, 27.51], [-6.41, -0.37, 27.45], [-5.8, -4.45, 37.55], [-6.3, -2.52, 37.8], [-3.57, -3.73, 35.75], [-5.6, -4.38, 35.64], [-5.69, -4.4, 33.61], [-3.69, -3.76, 33.61], [-3.46, -3.61, 31.66], [-5.46, -4.29, 31.53], [-5.55, -4.38, 29.38], [-3.54, -3.68, 29.58], [-3.32, -3.64, 27.62], [-5.51, -4.28, 27.36], [-1.8, -3.17, 37.55], [-2.3, -1.24, 37.8], [-6.12, -2.45, 35.75], [-1.6, -3.1, 35.64], [-1.69, -3.13, 33.61], [-6.24, -2.49, 33.61], [-5.94, -2.37, 31.67], [-1.47, -2.99, 31.57], [-1.62, -2.99, 29.48], [-6.03, -2.39, 29.57], [-5.92, -2.28, 27.67], [-1.35, -2.92, 27.49]], "relaxed_positions_A": [[-4.09, -3.68, 7.0], [-5.73, -2.12, 7.21], [-4.09, -7.63, 7.5], [-5.73, -9.46, 7.73], [-5.73, -6.11, 8.46], [-4.09, -4.55, 8.86], [-4.09, -0.88, 8.79], [-4.09, -10.27, 8.98], [-5.73, -3.3, 9.59], [-4.09, -8.28, 9.96], [-5.73, -1.3, 10.35], [-5.73, -10.69, 10.47], [-5.73, -6.99, 10.51], [-4.09, -5.53, 10.85], [-4.09, -1.89, 11.72], [-5.73, -4.0, 12.08], [-4.09, -9.76, 12.19], [-5.73, -7.68, 12.56], [-5.73, -11.28, 13.4], [-4.09, -1.22, 13.79], [-4.09, -4.9, 13.8], [-4.09, -7.04, 13.91], [-5.73, -2.5, 14.37], [-4.09, -9.01, 14.81], [-5.73, -4.48, 15.28], [-5.73, -6.62, 15.39], [-5.73, -10.29, 15.39], [-4.09, -0.24, 15.79], [-4.09, -3.83, 16.63], [-5.73, -1.76, 16.99], [-4.09, -7.52, 17.11], [-5.73, -9.59, 17.47], [-5.73, -6.0, 18.31], [-4.09, -4.53, 18.71], [-4.09, -0.86, 18.71], [-4.09, -10.24, 18.82], [-5.73, -3.25, 19.29], [-4.09, -8.26, 19.73], [-5.73, -1.28, 20.19], [-5.73, -10.66, 20.3], [-5.73, -6.98, 20.31], [-4.09, -5.52, 20.69], [-4.13, -1.92, 21.51], [-5.7, -4.02, 21.88], [-4.12, -9.74, 21.98], [-5.67, -7.61, 22.42], [-5.79, -11.32, 23.14], [-4.14, -1.23, 23.63], [-3.97, -4.93, 23.7], [-4.02, -7.08, 23.87], [-5.74, -2.55, 24.12], [-4.15, -9.15, 24.47], [-5.61, -4.41, 25.08], [-5.49, -6.51, 25.35], [-5.76, -10.37, 25.09], [-4.28, -0.02, 25.56], [-7.37, -3.68, 7.0], [-2.46, -2.12, 7.21], [-7.37, -7.63, 7.5], [-9.01, -9.46, 7.73], [-2.46, -6.11, 8.46], [-7.37, -4.55, 8.86], [-0.82, -0.88, 8.79], [-7.37, -10.27, 8.98], [-2.46, -3.3, 9.59], [-7.37, -8.28, 9.96], [-2.46, -1.3, 10.35], [-9.01, -10.69, 10.47], [-2.46, -6.99, 10.51], [-7.37, -5.53, 10.85], [-0.82, -1.89, 11.72], [-2.46, -4.0, 12.08], [-7.37, -9.76, 12.19], [-2.46, -7.68, 12.56], [-9.01, -11.28, 13.4], [-0.82, -1.22, 13.79], [-7.37, -4.9, 13.8], [-7.37, -7.04, 13.91], [-2.46, -2.5, 14.37], [-7.37, -9.01, 14.81], [-2.46, -4.48, 15.28], [-2.46, -6.62, 15.39], [-9.01, -10.29, 15.39], [-0.82, -0.24, 15.79], [-7.37, -3.83, 16.63], [-2.46, -1.76, 16.99], [-7.37, -7.52, 17.11], [-9.01, -9.59, 17.47], [-2.46, -6.0, 18.31], [-7.37, -4.53, 18.71], [-0.82, -0.86, 18.71], [-7.37, -10.24, 18.82], [-2.46, -3.25, 19.29], [-7.37, -8.26, 19.73], [-2.46, -1.28, 20.19], [-9.01, -10.66, 20.3], [-2.46, -6.98, 20.31], [-7.35, -5.52, 20.69], [-0.8, -1.95, 21.5], [-2.44, -4.04, 21.83], [-7.38, -9.73, 21.97], [-2.41, -7.62, 22.46], [-9.09, -11.31, 23.24], [-0.86, -1.28, 23.57], [-7.3, -4.95, 23.7], [-7.23, -7.05, 23.88], [-2.51, -2.57, 23.81], [-7.26, -9.06, 24.42], [-2.34, -4.26, 25.03], [-2.36, -7.02, 25.41], [-8.97, -10.08, 25.08], [-1.43, -0.66, 25.56], [-3.23, -5.62, 37.6], [-3.73, -3.69, 37.84], [-7.55, -4.89, 35.79], [-3.03, -5.54, 35.68], [-3.12, -5.57, 33.65], [-7.66, -4.93, 33.65], [-7.3, -4.77, 31.77], [-2.86, -5.48, 31.63], [-2.74, -5.52, 29.56], [-7.44, -4.82, 29.63], [-7.64, -4.76, 27.63], [-2.99, -5.55, 27.62], [-4.68, -8.18, 37.6], [-5.18, -6.25, 37.84], [-2.45, -7.45, 35.79], [-4.48, -8.1, 35.68], [-4.57, -8.13, 33.65], [-2.57, -7.49, 33.65], [-2.24, -7.36, 31.7], [-4.33, -8.03, 31.6], [-4.42, -8.02, 29.53], [-2.36, -7.41, 29.53], [-2.23, -7.25, 27.17], [-4.4, -8.06, 27.46], [-7.23, -6.9, 37.6], [-7.73, -4.97, 37.84], [-5.0, -6.17, 35.79], [-7.03, -6.82, 35.68], [-7.12, -6.85, 33.65], [-5.12, -6.21, 33.65], [-4.82, -6.07, 31.73], [-6.86, -6.74, 31.58], [-6.89, -6.75, 29.47], [-4.9, -6.12, 29.55], [-5.16, -6.35, 27.51], [-7.02, -6.73, 27.41], [-6.14, -10.74, 37.6], [-6.64, -8.81, 37.84], [-3.91, -10.01, 35.79], [-5.94, -10.66, 35.68], [-6.03, -10.69, 33.65], [-4.03, -10.05, 33.65], [-3.71, -9.94, 31.75], [-5.74, -10.6, 31.6], [-5.89, -10.68, 29.52], [-3.86, -9.98, 29.63], [-3.8, -9.81, 27.71], [-5.78, -10.6, 27.49], [-8.69, -9.46, 37.6], [-2.64, -7.53, 37.84], [-6.45, -8.73, 35.79], [-8.48, -9.38, 35.68], [-8.57, -9.41, 33.65], [-6.57, -8.77, 33.65], [-6.3, -8.68, 31.68], [-8.33, -9.31, 31.59], [-8.51, -9.27, 29.5], [-6.41, -8.7, 29.6], [-6.39, -8.66, 27.71], [-8.37, -9.24, 27.44], [-4.32, -1.78, 37.6], [-8.1, -11.37, 37.84], [-2.09, -1.05, 35.79], [-4.12, -1.7, 35.68], [-4.21, -1.73, 33.65], [-2.21, -1.09, 33.65], [-1.83, -0.96, 31.71], [-3.95, -1.63, 31.61], [-3.95, -1.64, 29.52], [-1.92, -1.0, 29.53], [-1.53, -0.94, 27.37], [-3.96, -1.78, 27.48], [-0.32, -0.5, 37.6], [-4.09, -10.09, 37.84], [-7.91, -11.29, 35.79], [-6.66, -0.43, 35.68], [-0.2, -0.45, 33.65], [-8.03, -11.33, 33.65], [-7.68, -11.19, 31.72], [-6.46, -0.35, 31.6], [-6.42, -0.34, 29.5], [-7.8, -11.2, 29.6], [-4.43, -0.0, 27.56], [-6.33, -0.25, 27.48], [-5.77, -4.34, 37.6], [-6.28, -2.41, 37.84], [-3.54, -3.61, 35.79], [-5.57, -4.26, 35.68], [-5.66, -4.29, 33.65], [-3.66, -3.65, 33.65], [-3.38, -3.56, 31.71], [-5.39, -4.19, 31.55], [-5.57, -4.33, 29.4], [-3.51, -3.61, 29.61], [-3.27, -3.56, 27.67], [-5.5, -4.22, 27.33], [-1.77, -3.06, 37.6], [-2.27, -1.13, 37.84], [-6.09, -2.33, 35.79], [-1.57, -2.98, 35.68], [-1.66, -3.01, 33.65], [-6.21, -2.37, 33.65], [-5.92, -2.28, 31.69], [-1.42, -2.91, 31.59], [-1.6, -2.91, 29.47], [-5.97, -2.31, 29.57], [-5.96, -2.23, 27.69], [-1.38, -2.83, 27.44]], "largest_force_eV_per_A": 0.069}, "notes_on_the_results": {"warnings": ["The Fermi level has reached r²SCAN's own conduction band, whose carriers hold it back, so the barriers are less sure. The edges are read just behind the relaxed atoms."]}, "run_times": ["structure search with the learned potential PET-MAD and D3 (220 atoms): 482 s on 16 vCPUs (AMD EPYC).", "r²SCAN+rVV10 potentials and edges of a bulk crystal in our DFT code (28 atoms): 10 s on 16 vCPUs (AMD EPYC).", "HSE06 band edges of a bulk crystal in our DFT code (28 atoms): 8 s on 60 vCPUs (AMD EPYC).", "r²SCAN+rVV10 relaxation of a slab in our DFT code, 7 runs (108 to 220 atoms): 140 to 3,970 s each on 16 vCPUs (Intel Xeon).", "r²SCAN+rVV10 single point of a slab in our DFT code, 3 runs (220 atoms): 340 to 541 s each on 60 vCPUs (Intel Xeon).", "r²SCAN+rVV10 single point of a slab in our DFT code, 4 runs (108 to 112 atoms): 143 to 595 s each on 16 vCPUs (Intel Xeon)."]}